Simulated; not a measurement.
{"material": "amorphous Si₉₁Al₉ oxide", "family": "silicate, aluminate and oxynitride glasses", "design": {"Al": 9, "Mg": 0, "Sr": 0, "La": 0, "Y": 0, "Sc": 0, "Ta": 0, "Ti": 0, "nitrogen": 0}, "nominal_atomic_percent": {"Si": 30.8, "Al": 3.05, "O": 66.16}, "method": "One small cell of this glass, which a learned potential quenched from the melt. r²SCAN in the DFT code relaxed the atoms without spin, in a cell whose volume the potential had set, and HSE06 was run on the result. A gap lies between a cell's highest filled and lowest empty levels at Γ, so tail and defect states count. The formation energy is from the elements' crystals and O₂ and N₂ molecules, with no correction. The quench is many orders of magnitude faster than any real melt's, and the glass has no hydrogen or pores, so a deposited film may be denser or lighter. This composition may crystallise or unmix when it is really melted.", "check_against_measurements": "None of these values has been checked against measurements.", "atoms_in_the_cell": {"Al": 2, "O": 53, "Si": 25}, "shows_crystalline_order": false, "formation_energy_ev_per_atom": -2.912, "r2scan_gap_ev": 4.569, "hse06_gap_ev": 5.684, "relaxation": {"converged": true, "steps": 11, "energy_change_ev": -0.132, "largest_force_left_ev_per_angstrom": 0.014}, "structure_from_the_learned_potential": {"cubic_cell_side_angstrom": 10.661, "positions_angstrom": {"Al": [[4.588, 4.244, 3.344], [9.081, 0.739, 2.73]], "O": [[6.907, 9.43, 5.348], [7.823, 5.851, 2.502], [9.831, 1.571, 5.993], [5.081, 5.688, 2.537], [4.635, 10.161, 6.435], [3.277, 6.066, 9.551], [1.354, 0.035, 5.525], [1.298, 1.043, 10.331], [8.117, 7.348, 6.341], [2.689, 8.458, 6.05], [3.112, 8.354, 0.183], [1.398, 2.637, 5.009], [3.375, 4.378, 4.554], [0.989, 9.484, 1.514], [5.354, 7.657, 6.511], [3.442, 3.409, 9.403], [1.468, 4.714, 8.328], [1.572, 6.813, 1.631], [0.957, 9.942, 8.528], [1.211, 4.541, 3.049], [9.599, 10.154, 10.295], [3.292, 0.816, 8.721], [8.189, 1.919, 3.539], [4.528, 1.512, 0.204], [7.066, 9.252, 10.273], [5.597, 2.203, 8.55], [9.745, 7.72, 2.301], [10.097, 5.372, 1.246], [6.927, 0.182, 7.549], [9.804, 10.059, 3.58], [0.513, 7.988, 10.146], [10.001, 3.943, 7.083], [1.728, 4.499, 0.358], [5.509, 7.224, 10.068], [10.582, 8.533, 6.039], [1.148, 5.167, 5.667], [8.219, 2.423, 7.994], [3.821, 8.429, 8.402], [7.865, 3.36, 5.632], [6.311, 7.882, 1.805], [9.313, 8.601, 8.293], [3.816, 3.213, 2.144], [1.19, 1.707, 7.577], [6.002, 3.427, 3.788], [10.54, 1.287, 1.895], [6.206, 1.314, 5.255], [8.171, 6.963, 0.208], [7.474, 1.094, 10.001], [2.558, 0.823, 1.9], [10.359, 6.425, 7.467], [7.99, 10.638, 1.643], [1.225, 8.533, 3.878], [6.483, 7.042, 4.313]], "Si": [[6.164, 10.64, 6.126], [10.406, 9.169, 9.304], [7.049, 1.474, 8.515], [1.076, 0.569, 1.196], [0.461, 5.068, 7.125], [1.611, 8.085, 0.666], [6.761, 7.817, 0.242], [6.736, 7.848, 5.654], [4.103, 8.668, 6.833], [4.21, 2.01, 9.313], [9.565, 7.716, 6.967], [8.036, 10.455, 0.082], [6.372, 6.573, 2.794], [8.968, 6.472, 1.555], [1.315, 9.07, 5.425], [8.978, 2.814, 6.642], [1.802, 4.17, 4.548], [1.671, 0.719, 8.761], [2.463, 4.685, 9.578], [1.02, 5.259, 1.611], [3.966, 7.507, 9.701], [10.634, 8.897, 2.933], [0.803, 1.484, 5.992], [7.063, 2.501, 4.484], [3.704, 1.84, 1.505]]}}, "structure_relaxed_by_dft": {"cubic_cell_side_angstrom": 10.661, "positions_angstrom": {"Al": [[4.615, 4.272, 3.392], [9.031, 0.695, 2.726]], "O": [[6.927, 9.499, 5.386], [7.805, 5.861, 2.486], [9.81, 1.529, 6.025], [5.063, 5.738, 2.605], [4.626, 10.168, 6.464], [3.276, 6.05, 9.628], [1.336, 0.025, 5.507], [1.321, 1.017, 10.302], [8.115, 7.366, 6.323], [2.696, 8.464, 6.029], [3.143, 8.376, 0.164], [1.35, 2.642, 5.01], [3.382, 4.337, 4.59], [0.997, 9.479, 1.5], [5.363, 7.679, 6.465], [3.396, 3.378, 9.448], [1.455, 4.735, 8.369], [1.602, 6.805, 1.598], [0.991, 9.923, 8.497], [1.224, 4.571, 3.08], [9.625, 10.14, 10.266], [3.316, 0.811, 8.686], [8.131, 1.844, 3.554], [4.447, 1.473, 0.231], [7.089, 9.24, 10.201], [5.61, 2.236, 8.632], [9.752, 7.728, 2.272], [10.095, 5.364, 1.272], [6.888, 0.207, 7.604], [9.842, 10.057, 3.571], [0.549, 7.983, 10.116], [10.059, 3.876, 7.073], [1.718, 4.469, 0.406], [5.534, 7.218, 10.017], [10.601, 8.494, 6.019], [1.182, 5.177, 5.701], [8.206, 2.443, 8.009], [3.791, 8.372, 8.364], [7.903, 3.369, 5.616], [6.318, 7.879, 1.746], [9.336, 8.597, 8.267], [3.85, 3.243, 2.16], [1.217, 1.691, 7.557], [6.036, 3.46, 3.801], [10.45, 1.27, 1.815], [6.181, 1.37, 5.326], [8.195, 6.968, 0.188], [7.51, 1.103, 10.042], [2.441, 0.94, 1.937], [10.316, 6.387, 7.469], [8.0, 10.52, 1.633], [1.244, 8.516, 3.865], [6.53, 7.156, 4.265]], "Si": [[6.15, 0.02, 6.168], [10.431, 9.156, 9.276], [7.058, 1.492, 8.561], [1.021, 0.573, 1.169], [0.46, 5.048, 7.14], [1.637, 8.088, 0.641], [6.784, 7.814, 0.199], [6.75, 7.91, 5.63], [4.111, 8.665, 6.809], [4.207, 1.996, 9.337], [9.56, 7.695, 6.95], [8.058, 10.421, 0.073], [6.371, 6.612, 2.779], [8.958, 6.47, 1.549], [1.322, 9.062, 5.409], [8.978, 2.798, 6.647], [1.811, 4.169, 4.582], [1.696, 0.7, 8.731], [2.443, 4.677, 9.621], [1.008, 5.263, 1.64], [3.983, 7.495, 9.694], [10.648, 8.887, 2.923], [0.775, 1.473, 5.981], [7.06, 2.509, 4.51], [3.592, 1.916, 1.473]]}}, "run_times": ["a learned potential's quench at 7 K/ps in LAMMPS, 4 melts to a run, 4 runs (399 atoms): 4,664 to 4,753 s each on 4 vCPUs (AMD EPYC).", "a learned potential's quench of 6 small cells in LAMMPS (80 atoms): 244 s on 4 vCPUs (AMD EPYC).", "r²SCAN relaxation, 6 runs (80 to 82 atoms): 20 to 65 s each on 16 vCPUs (AMD EPYC, Intel Xeon).", "r²SCAN single point, 6 runs (80 to 82 atoms): 7 to 20 s each on 16 vCPUs (AMD EPYC, Intel Xeon).", "HSE06 single point, 6 runs (80 to 82 atoms): 13 to 41 s each on 16 vCPUs (AMD EPYC, Intel Xeon)."]}